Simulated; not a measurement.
{"property": "nucleation of a metal on a surface: a small cluster, flat against heaped", "metal": "W", "atoms": 4, "substrate": "monolayer MoS₂", "series": ["W clusters on monolayer MoS₂, by the number of atoms", "Clusters of 4 atoms on monolayer MoS₂, by the metal", "Clusters of 4 W atoms, by the substrate"], "slab": "It's one free-standing layer. Its cell has 48 atoms.", "method": "Plane-wave PAW DFT, with a dipole correction, a 2×2 k-mesh and 0.03 eV of Gaussian smearing, from which the energies are extrapolated to none. r²SCAN+rVV10 (cutoff 450 eV) chose the structures. PBEsol (420 eV) and rev-vdW-DF2 (420 eV) relaxed those again wherever they give a value, with no wider search. Each of these has its own lattice constant. HSE06+D3(BJ) (420 eV) gives single points on r²SCAN+rVV10's structures. In the DFT code each final energy had a search for lower electronic states with collinear spins, which doesn't try every magnetic order. There is no spin–orbit, zero-point or thermal term, and no vibrations were calculated. The free atom is in each method's lowest state, which needn't be the real atom's.", "search": "The learned potentials PET-MAD-S v1.6.0 and PET-OMat-S v1.0.0 (with D3) and a third one relaxed 450 random, grown and altered starts, and any that split or came within 4.3 Å of its periodic image was dropped. r²SCAN+rVV10 at 450 eV on a 1×1 k-mesh shifted off Γ began to relax 17 of their low structures, and went on with 6, of which 3 had the full settings. A potential also chose some of the relaxations' steps, but every structure here ends on DFT's own forces (at most 0.06 eV/Å, or 0.08 in the other relaxed methods).", "definitions": "A cluster is heaped if an atom sits on top of others, or stands over 1.2 Å above one and clearly further from the slab, so an upright one counts. Any other is called flat, and can be tilted, puckered or even three-dimensional. Either may be a saddle. One under which a bond of the slab has parted counts apart, as reacted. Reactions, alloying and defects weren't searched for. But for their difference, the energies are of the lower of flat and heaped, and a positive binding is a gain.", "known_errors": "This method missed our own marks against measurements. In r²SCAN+rVV10, dimers' binding on metals had a median error of 47% (0.09 eV; always guessing the measured median gives 34%), too strong in 6 of 14, with the right sign in 10 of 11 changes over 0.1 eV. Lone atoms' binding, nearly all on metals, had a median error of 26% (0.53 eV; always guessing the measured median gives 15%), too strong in 21 of 26, with the right sign in 48 of 62 changes over 0.1 eV. Whether the flat cluster of six is the lower gave the observed wetting in 50 of 59 pairs, and wrongly said 'wets' in 9 and 'does not wet' in 0, while guessing that metals alone are wetted gets 50. No nitride, silica or passivated face was among these. A search of twice the effort from another seed, on 25 random pairs of this sort, ended over 0.1 eV lower for 8 of 129 structures and as much higher for 1 (by at most 1.2 eV, or 11% of that one's binding against free atoms). It found 6 forms that the first hadn't, and missed 3. With a denser mesh (and a metal one layer thicker) or a wider sheet, the binding per atom of 12 clusters of four against free atoms moved by at most 0.09 eV (2%). Heaped less flat moved by at most 0.11 eV (10% of its mean size), but for one case whose new search missed the lowest heap, by 2.0 eV.", "doubts": ["Some of these results are doubtful; see the notes after them."], "note": "Its flat form's atoms differ in height by 0.9 Å, so that form isn't a level layer.", "energies_eV": {"heaped less flat, for the whole cluster (positive if flat is lower)": {"r²SCAN+rVV10": -1.21, "PBEsol": -1.23, "rev-vdW-DF2": -1.2, "HSE06+D3(BJ)": -0.88}, "binding per atom, against lone adatoms": {"r²SCAN+rVV10": 2.69, "HSE06+D3(BJ)": 2.5}, "binding of the last atom, against a lone adatom": {"r²SCAN+rVV10": 4.7}, "energy per atom over the bulk metal": {"r²SCAN+rVV10": 3.74, "PBEsol": 3.55, "rev-vdW-DF2": 3.43}, "binding per atom, against free atoms": {"r²SCAN+rVV10": 4.61, "PBEsol": 5.59, "rev-vdW-DF2": 5.3, "HSE06+D3(BJ)": 4.56}, "binding against two clusters, of 2 and 2 atoms": {"r²SCAN+rVV10": 5.26, "HSE06+D3(BJ)": 4.72}}, "agreement_on_the_sign": {"heaped less flat, for the whole cluster (positive if flat is lower)": "all 4 methods agree", "binding per atom, against lone adatoms": "all 4 methods agree"}, "reacted_over_the_lowest_intact_in_r²SCAN+rVV10_eV": -4.34, "structures_in_r²SCAN+rVV10": {"surface_cell_ang": [[12.69, 0.0], [6.34, 10.99]], "flat": {"shape": "planar", "raised_atoms": 0, "distances_between_neighbours_ang": [2.31, 2.45, 2.51, 2.81], "each_atom's_nearest_in_the_slab_ang": ["S 2.45", "S 2.22, S 2.44, S 2.51", "S 2.43", "S 2.30"], "heights_over_the_clean_slab's_highest_atom_but_H_ang": [2.2, 1.45, 2.33, 1.94], "largest_move_of_a_slab_atom_but_H_ang": 0.18, "bader_charge_e": 1.68, "atoms'_Hirshfeld_moments_muB": [0.6, 0.0, -0.5, 0.1], "moment_of_the_cell_muB": 0.0, "highest_filled_and_lowest_empty_level_on_the_mesh_from_the_vacuum_eV": [-4.41, -4.0], "binding_within_the_cluster_lifted_off_and_frozen_eV": 12.67, "binding_of_that_frozen_cluster_to_the_slab_eV": 4.55, "distance_to_its_periodic_image_ang": 9.1, "atoms_from_its_middle_ang": ["W -0.24 -1.36 0.22", "W 1.88 -0.36 -0.53", "W -1.82 0.31 0.35", "W 0.17 1.41 -0.04"], "nearest_slab_atoms_ang": ["S 0.58 0.49 -2.11", "S -2.50 0.39 -1.98", "S 2.26 -2.33 -1.92", "S -0.89 -2.28 -1.95", "S 3.83 0.41 -1.90", "S -0.88 3.15 -1.96", "Mo 2.28 -0.50 -3.60", "S 2.23 3.16 -1.99"]}, "heaped": {"shape": "three-dimensional", "raised_atoms": 2, "distances_between_neighbours_ang": [2.26, 2.47, 2.48, 2.5, 2.51, 2.8], "each_atom's_nearest_in_the_slab_ang": ["S 2.29, S 2.37, S 2.45", "S 3.35", "S 2.29, S 2.38, S 2.45", "S 3.39"], "heights_over_the_clean_slab's_highest_atom_but_H_ang": [1.5, 3.39, 1.5, 2.98], "largest_move_of_a_slab_atom_but_H_ang": 0.17, "bader_charge_e": 1.62, "atoms'_Hirshfeld_moments_muB": [0.0, 0.0, 0.0, 0.0], "moment_of_the_cell_muB": 0.0, "highest_filled_and_lowest_empty_level_on_the_mesh_from_the_vacuum_eV": [-4.0, -3.51], "binding_within_the_cluster_lifted_off_and_frozen_eV": 12.54, "binding_of_that_frozen_cluster_to_the_slab_eV": 5.9, "distance_to_its_periodic_image_ang": 9.9, "atoms_from_its_middle_ang": ["W -0.55 -1.30 -0.84", "W 0.81 -0.47 1.05", "W 0.85 1.13 -0.84", "W -1.11 0.64 0.63"], "nearest_slab_atoms_ang": ["S 1.09 -0.63 -2.29", "S -2.25 -0.56 -2.33", "S -0.64 2.23 -2.33", "S -0.66 -3.30 -2.25", "S 2.53 2.23 -2.25", "Mo -0.67 -1.49 -3.92", "Mo 0.96 1.32 -3.92"]}, "reacted": {"shape": "planar", "distances_between_neighbours_ang": [2.5, 2.53, 2.59, 2.69, 2.74], "each_atom's_nearest_in_the_slab_ang": ["S 2.26, S 2.35, S 2.57", "S 2.46, Mo 2.59, S 2.65, Mo 2.73", "S 2.30, S 2.33, S 2.41", "S 2.30, S 2.46"], "heights_over_the_clean_slab's_highest_atom_but_H_ang": [1.49, 0.26, 1.52, 0.41], "slab_bonds_parted": {"Mo–S": 6}, "largest_move_of_a_slab_atom_but_H_ang": 3.65, "bader_charge_e": 2.97, "atoms'_Hirshfeld_moments_muB": [0.8, 0.2, 0.2, 0.1], "moment_of_the_cell_muB": 2.0, "highest_filled_and_lowest_empty_level_on_the_mesh_from_the_vacuum_eV": [-5.07, -4.82], "distance_to_its_periodic_image_ang": 8.7, "atoms_from_its_middle_ang": ["W 0.37 2.20 0.57", "W 1.05 0.10 -0.66", "W -1.10 -0.05 0.60", "W -0.33 -2.26 -0.51"], "nearest_slab_atoms_ang": ["S -0.55 1.39 2.46", "S -1.36 -2.17 1.54", "S -2.59 0.59 -1.03", "S -0.99 3.31 -0.99", "S 2.05 -2.10 -1.13", "S 2.16 3.26 -0.94", "Mo 2.25 -0.36 -2.91", "S 3.62 0.54 -1.12", "Mo 0.62 -3.12 -2.85", "Mo -0.88 -0.39 -2.52", "S 0.53 -4.79 -1.12", "Mo 0.61 2.34 -2.55", "Mo -2.49 -3.07 -2.53"]}}, "states_in_HSE06+D3(BJ)": {"flat": {"moment_of_the_cell_muB": 0.0, "highest_filled_and_lowest_empty_level_on_the_mesh_from_the_vacuum_eV": [-4.44, -3.75]}, "heaped": {"moment_of_the_cell_muB": 0.0, "highest_filled_and_lowest_empty_level_on_the_mesh_from_the_vacuum_eV": [-4.07, -3.26]}, "clean slab": {"band_edges_from_the_vacuum_on_a_3x3_mesh_through_Gamma_eV": [-6.38, -4.23]}, "D3's_part_of_heaped_less_flat_which_can_jump_with_coordination_eV": 0.57}, "lone_adatom": {"binding_against_the_free_atom_eV": {"r²SCAN+rVV10": 1.92, "HSE06+D3(BJ)": 2.06}, "in_r²SCAN+rVV10": {"each_atom's_nearest_in_the_slab_ang": ["S 2.36, S 2.36, S 2.36"], "heights_over_the_clean_slab's_highest_atom_but_H_ang": [1.47], "largest_move_of_a_slab_atom_but_H_ang": 0.12, "bader_charge_e": 0.76, "atoms'_Hirshfeld_moments_muB": [3.7], "moment_of_the_cell_muB": 6.0, "highest_filled_and_lowest_empty_level_on_the_mesh_from_the_vacuum_eV": [-4.89, -4.35]}}, "free_atom's_unpaired_electrons": {"r²SCAN+rVV10": 6.0, "PBEsol": 6.0, "rev-vdW-DF2": 6.0, "HSE06+D3(BJ)": 6.0}, "bulk_metal_cohesive_energy_eV": {"r²SCAN+rVV10": 8.35, "PBEsol": 9.14, "rev-vdW-DF2": 8.73}, "clean_slab_in_r²SCAN+rVV10": {"band_edges_from_the_vacuum_on_a_3x3_mesh_through_Gamma_eV": [-6.16, -4.39]}, "other_runs": "Those of the lone adatom, the clean slab and the other references are in this pair's record of two atoms, and each smaller cluster's in its own.", "notes_on_the_results": {"doubts": ["With 1, 2, 3 and 4 W a reacted structure lies lower in r²SCAN+rVV10, so the intact ones that the energies use are only metastable."]}, "run_times": ["relaxations with a learned potential, and not DFT, 5 runs (52 atoms): 1 to 9 s each on one shared H100.", "search for a cluster's structures on the learned potential PET-MAD-S v1.6.0 (52 atoms): 286 s on 8 vCPUs (AMD EPYC).", "search for a cluster's structures on the learned potential PET-OMat-S v1.0.0 (52 atoms): 296 s on 8 vCPUs (AMD EPYC).", "r²SCAN+rVV10 points of a first look at a cluster, in the DFT code, 13 runs (52 atoms): 164 to 316 s each on 8 vCPUs (AMD EPYC, Intel Xeon).", "r²SCAN+rVV10 points of a first look at a cluster (first steps chosen on PET-MAD-S v1.6.0, corrected to them), in the DFT code, 2 runs (52 atoms): 271 to 542 s each on 8 vCPUs (AMD EPYC).", "r²SCAN+rVV10 points of a first look at a cluster (first steps chosen on PET-OMat-S v1.0.0, corrected to them), in the DFT code, 2 runs (52 atoms): 190 to 311 s each on 8 vCPUs (AMD EPYC).", "r²SCAN+rVV10 points that relax a cluster, in the DFT code, 4 runs (52 atoms): 114 to 172 s each on 8 vCPUs (AMD EPYC).", "r²SCAN+rVV10 points that relax a cluster (first steps chosen on PET-OMat-S v1.0.0, corrected to them), in the DFT code (52 atoms): 81 s on 8 vCPUs (AMD EPYC).", "r²SCAN+rVV10 points that relax a cluster (first steps chosen on PET-MAD-S v1.6.0, corrected to them), in the DFT code (52 atoms): 244 s on 8 vCPUs (AMD EPYC).", "r²SCAN+rVV10 points that relax a cluster, with the search for lower states, in the DFT code, 2 runs (52 atoms): 261 to 381 s each on 16 vCPUs (AMD EPYC).", "r²SCAN+rVV10 points that relax a cluster, with the search for lower states (first steps chosen on PET-OMat-S v1.0.0, corrected to them), in the DFT code (52 atoms): 379 s on 16 vCPUs (AMD EPYC).", "PBEsol points that relax a cluster, with the search for lower states, in the DFT code (52 atoms): 185 s on 16 vCPUs (AMD EPYC).", "rev-vdW-DF2 points that relax a cluster, with the search for lower states, in the DFT code (52 atoms): 130 s on 16 vCPUs (AMD EPYC).", "HSE06+D3(BJ) single point of a cluster on its slab, with the search for lower states, in the DFT code, 2 runs (52 atoms): 40 to 43 s each on one H200.", "r²SCAN+rVV10 single points of a cluster lifted off its slab, with the search for lower states, in the DFT code, 2 runs (4 atoms): 249 to 269 s each on 8 vCPUs (AMD EPYC).", "PBEsol points that relax a cluster, with the search for lower states (first steps chosen on PET-OMat-S v1.0.0, corrected to them), in the DFT code (52 atoms): 127 s on 16 vCPUs (AMD EPYC).", "rev-vdW-DF2 points that relax a cluster, with the search for lower states (first steps chosen on PET-OMat-S v1.0.0, corrected to them), in the DFT code (52 atoms): 190 s on 16 vCPUs (AMD EPYC)."]}